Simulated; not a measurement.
{"material": "P6₃/mmc Hf(0001) on F-43m SiGe(110)", "family": "metals on semiconductors and insulators", "design": {"substrate": "SiGe", "film": "Hf", "fit": 1}, "method": "One abrupt interface between two stoichiometric slabs in vacuum, at 0 K, with the film strained to the substrate. Indices are on the axes of each space group's standard setting. Each crystal was relaxed beforehand in r²SCAN+rVV10 in VASP. The learned potential PET-MAD ranked its faces and endings, and with D3 chose the arrangement, and but for magnetic metals and some other magnets set the film's thinning and inner displacements and each slab's far face, which DFT holds as they are. r²SCAN+rVV10 in our DFT code (PAW, 480 eV, dipole correction) relaxed up to 6 Å on each side of the interface, and the same atoms of each slab alone, for up to three pairs of endings. The values are those of the pair with the highest work of separation less the cost of its two cuts, which is the potential's less what the bare slabs gain in DFT. Band edges are those of the unstrained bulk crystals in HSE06, plus any spin–orbit shift from r²SCAN in VASP, lined up by the atoms' potentials in each slab's middle, and followed to the interface along any field there.", "check_against_measurements": {"summary": "The barriers were compared with published measurements on 249 pairs, whatever face was measured and with a pair's two barriers related by its measured gap, and were 0.45 eV off for electrons and 0.53 for holes (root mean square), with the largest misses on wide gaps. Their differences between two substrates under one metal beat predicting none, though for electrons only narrowly without the gaps of over 5 eV, but those between two metals on one substrate didn't: they were 0.44 eV off against 0.38, though 70% of those measured at 0.2 eV or more had the right sign. The works were compared with those of 62 pairs, mostly from liquid drops on ceramics or glass and then raised by 28% (the median by which the solid metals' calculated surface energies exceed their liquids' measured surface tensions), and were 0.76 J/m² too high on average, most of all on nitrides, SiC and diamond, and their differences were worse than predicting none (1.04 against 0.54 J/m²). The dipole is unchecked. Where two metals' barriers were calculated to differ by 0.65 eV or more, the measured difference was typically a third of that, so a ranking of metals is the calculation's, and may not hold in real contacts. The 25 electron barriers that were calculated at 0.6 eV or less, with 1.5 eV or more for holes, were 0.5 eV too low on average. About a fifth of the library was added after this comparison: most of its magnets, ordered alloys and semimetals, every crystal of over 24 atoms, and those with Pr, Nd or a noble gas. Eleven electron barriers with those metals, seven of them Cr's, were then 0.77 eV off, or 0.43 without Cr on BN, which was 2.2 eV too low. Three more were stopped unfinished.", "properties": {"electron barrier": {"bar": "missed, with an error in a change of substrate of 0.63 eV, against a bar of 0.40 and 1.31 for predicting no change", "least_change_taken_as_resolved": "0.65 eV"}, "hole barrier": {"bar": "missed, with an error in a change of substrate of 0.80 eV, against a bar of 0.40 and 1.71 for predicting no change", "least_change_taken_as_resolved": "0.8 eV"}}, "failed": {"a barrier's change between two metals on one substrate": "an error of 0.44 eV, against a bar of 0.40 and 0.38 for predicting no change", "work of separation": "an error in a change of 1.04 J/m², against a bar of 0.45 and 0.54 for predicting no change"}}, "known_limit": "Against measurements of liquid metals on crystals with a gap, this method's works of separation did worse than predicting no change. They are those of ideal, clean faces, and can be many times the measured ones, above all on diamond, SiC and nitrides. Our DFT code often warns that a k-mesh, which is shifted off Γ, lacks the crystal's symmetry. For 107 bulk crystals with that warning, the HSE06 gaps were within 0.1 eV of VASP's. Its effect on the slabs is untested.", "warnings": ["Nothing tests how far the two crystals would react in time, or whether this interface could be grown. Other faces, endings or oxygen contents can give very different values."], "caution": "Some of these results are doubtful; see the notes after them.", "substrate": {"formula": "SiGe", "space_group": "F-43m", "lattice_lengths_A": [5.53, 5.53, 5.53], "face": "(110)", "cells_in_the_ending": 1, "outer_planes_before_relaxing": "SiGe, SiGe at 2.0 Å", "on_the_relaxed_bare_face": "each element's outermost atom lies at a depth of 0.0 Å for Ge and 0.8 Å for Si", "hse06_gap_eV": 1.01, "r2scan_rvv10_gap_without_spin_orbit_coupling_eV": 0.72, "spin_orbit_coupling_included": true, "bare_ionisation_energy_eV": 5.19, "bare_electron_affinity_eV": 4.18}, "film": {"formula": "Hf", "space_group": "P6_3/mmc", "lattice_lengths_A": [3.183, 3.183, 5.022], "face": "(0001)", "cells_in_the_ending": 1, "outer_planes_before_relaxing": "Hf, Hf at 2.5 Å", "note": "The lattice lengths are the unstrained crystal's, and the bare levels the strained film's.", "bare_work_function_eV": 4.65}, "fit": "10 cells of Hf(0001) on 4 of SiGe(110), with [1-100] along [001], in 86.5 Å² and 154 atoms; the film is strained by +0.3% and −1.7% in the plane and +0.2% along its normal", "values": {"electron_barrier_eV": 0.61, "hole_barrier_eV": 0.4, "work_of_separation_J_per_m2": 3.49, "shortest_distance_across_A": 2.54, "interface_dipole_eV": -0.14}, "standard_errors": {}, "definitions": {"electron_barrier_eV": "The substrate's conduction edge less the Fermi level.", "hole_barrier_eV": "The Fermi level less the substrate's valence edge.", "work_of_separation_J_per_m2": "The energy to part the interface into two relaxed slabs, with the film still strained.", "shortest_distance_across_A": "The shortest distance between an atom of the substrate and one of the film.", "interface_dipole_eV": "How far joining raises the film's levels against the substrate's, from where a common vacuum level puts them."}, "search": ["the learned potential PET-MAD, with D3's dispersion, relaxed 32 placings, and has a work of separation of 3.53 J/m² for this one", "SiGe ends, before relaxing and in one cell of its face, in SiGe, SiGe at 2.0 Å", "Hf ends, before relaxing and in one cell of its face, in Hf, Hf at 2.5 Å", "the far face of SiGe, away from the interface, is capped with hydrogen, which the count of atoms includes"], "other_endings": [], "bonding": "shortest distance across 2.54 Å (Hf–Si, the film's atom first); contacts within 1.17 times their covalent radii and 0.7 Å of both atoms' shortest: Hf–Si 13.9 per nm² at 2.54–3.17 Å, Hf–Ge 12.7 per nm² at 2.61–3.31 Å", "structure": {"cell_A": [[0.0, 5.53, 0.0], [-15.643, 0.0, 0.0], [0.0, 0.0, 50.4]], "symbols": "Ge Si Ge Si Ge Si Ge Si Ge Si Ge Si Ge Si Ge Si Ge Si Ge Si Ge Si Ge Si H H Ge Si Ge Si Ge Si Ge Si Ge Si Ge Si Ge Si Ge Si Ge Si Ge Si Ge Si Ge Si H H Ge Si Ge Si Ge Si Ge Si Ge Si Ge Si Ge Si Ge Si Ge Si Ge Si Ge Si Ge Si H H Ge Si Ge Si Ge Si Ge Si Ge Si Ge Si Ge Si Ge Si Ge Si Ge Si Ge Si Ge Si H H Hf Hf Hf Hf Hf Hf Hf Hf Hf Hf Hf Hf Hf Hf Hf Hf Hf Hf Hf Hf Hf Hf Hf Hf Hf Hf Hf Hf Hf Hf Hf Hf Hf Hf Hf Hf Hf Hf Hf Hf Hf Hf Hf Hf Hf Hf Hf Hf Hf Hf", "substrate_atoms": 104, "positions_from_the_learned_potential_A": [[-9.77, 2.75, 8.94], [-7.81, 1.4, 8.93], [-11.72, 0.0, 10.86], [-9.77, 4.15, 10.86], [-9.77, 2.77, 12.82], [-11.73, 1.38, 12.82], [-11.73, 0.0, 14.77], [-9.78, 4.15, 14.77], [-9.78, 2.77, 16.73], [-11.73, 1.38, 16.73], [-11.73, 5.53, 18.68], [-9.78, 4.15, 18.68], [-9.78, 2.77, 20.64], [-11.73, 1.38, 20.64], [-11.73, 0.0, 22.59], [-9.78, 4.15, 22.59], [-9.78, 2.77, 24.55], [-11.73, 1.38, 24.55], [-11.74, 5.52, 26.52], [-9.78, 4.13, 26.51], [-9.78, 2.62, 28.38], [-11.77, 1.3, 28.53], [-11.74, 5.48, 30.52], [-9.78, 3.75, 30.41], [-9.77, 3.64, 7.69], [-7.81, 0.52, 7.72], [-5.86, 2.75, 8.94], [-3.9, 1.4, 8.93], [-7.81, 0.0, 10.86], [-5.86, 4.15, 10.86], [-5.86, 2.77, 12.82], [-7.82, 1.38, 12.82], [-7.82, 0.0, 14.77], [-5.87, 4.15, 14.77], [-5.87, 2.77, 16.73], [-7.82, 1.38, 16.73], [-7.82, 5.53, 18.68], [-5.87, 4.15, 18.68], [-5.87, 2.77, 20.64], [-7.82, 1.38, 20.64], [-7.82, 0.0, 22.59], [-5.87, 4.15, 22.59], [-5.87, 2.77, 24.55], [-7.82, 1.38, 24.55], [-7.81, 5.52, 26.52], [-5.88, 4.13, 26.52], [-5.86, 2.77, 28.5], [-7.79, 1.3, 28.53], [-7.82, 5.47, 30.52], [-5.65, 4.01, 30.57], [-5.86, 3.64, 7.69], [-3.9, 0.52, 7.72], [-1.95, 2.75, 8.94], [-15.64, 1.4, 8.93], [-3.9, 0.0, 10.86], [-1.95, 4.15, 10.86], [-1.95, 2.77, 12.82], [-3.91, 1.38, 12.82], [-3.91, 0.0, 14.77], [-1.96, 4.15, 14.77], [-1.96, 2.77, 16.73], [-3.91, 1.38, 16.73], [-3.91, 5.53, 18.68], [-1.96, 4.15, 18.68], [-1.96, 2.77, 20.64], [-3.91, 1.38, 20.64], [-3.91, 0.0, 22.59], [-1.96, 4.15, 22.59], [-1.96, 2.77, 24.55], [-3.91, 1.38, 24.55], [-3.92, 5.53, 26.48], [-1.96, 4.19, 26.47], [-1.96, 2.87, 28.45], [-3.89, 1.46, 28.37], [-3.83, 0.34, 30.39], [-1.95, 4.16, 30.5], [-1.95, 3.64, 7.69], [-15.63, 0.52, 7.72], [-13.68, 2.75, 8.94], [-11.72, 1.4, 8.93], [-15.64, 0.0, 10.86], [-13.68, 4.15, 10.86], [-13.68, 2.77, 12.82], [-15.64, 1.38, 12.82], [0.0, 0.0, 14.77], [-13.69, 4.15, 14.77], [-13.69, 2.77, 16.73], [0.0, 1.38, 16.73], [0.0, 5.53, 18.68], [-13.69, 4.15, 18.68], [-13.69, 2.77, 20.64], [0.0, 1.38, 20.64], [0.0, 0.0, 22.59], [-13.69, 4.15, 22.59], [-13.69, 2.77, 24.55], [0.0, 1.38, 24.55], [-15.63, 5.53, 26.48], [-13.68, 4.13, 26.52], [-13.69, 2.78, 28.51], [-0.03, 1.46, 28.36], [-0.08, 0.33, 30.38], [-13.91, 4.02, 30.57], [-13.68, 3.64, 7.69], [-11.72, 0.52, 7.72], [-1.94, 1.98, 42.71], [-0.38, 2.93, 40.28], [-1.94, 1.97, 37.71], [-0.39, 2.89, 35.12], [-1.94, 1.95, 32.51], [-5.07, 1.98, 42.71], [-3.5, 2.93, 40.28], [-5.07, 1.97, 37.71], [-3.5, 2.89, 35.12], [-5.11, 1.97, 32.6], [-3.51, 4.75, 42.71], [-1.94, 0.16, 40.28], [-3.5, 4.74, 37.71], [-1.94, 0.15, 35.12], [-3.59, 4.61, 32.66], [-8.2, 1.98, 42.71], [-6.63, 2.93, 40.28], [-8.2, 1.97, 37.71], [-6.63, 2.88, 35.17], [-8.24, 2.06, 32.59], [-6.64, 4.75, 42.71], [-5.07, 0.16, 40.28], [-6.63, 4.74, 37.71], [-5.03, 0.17, 35.21], [-6.69, 4.8, 32.88], [-11.33, 1.98, 42.71], [-9.76, 2.93, 40.28], [-11.33, 1.97, 37.71], [-9.77, 2.99, 35.13], [-11.29, 2.05, 32.58], [-9.77, 4.75, 42.71], [-8.2, 0.16, 40.28], [-9.76, 4.74, 37.71], [-8.22, 0.22, 35.23], [-9.77, 4.91, 32.68], [-14.46, 1.98, 42.71], [-12.89, 2.93, 40.28], [-14.45, 1.97, 37.71], [-12.9, 2.87, 35.17], [-14.43, 1.97, 32.6], [-12.89, 4.75, 42.71], [-11.33, 0.16, 40.28], [-12.89, 4.74, 37.71], [-11.3, 0.22, 35.23], [-12.84, 4.79, 32.88], [-0.38, 4.75, 42.71], [-14.45, 0.16, 40.28], [-0.38, 4.74, 37.71], [-14.5, 0.17, 35.21], [-0.31, 4.61, 32.66]], "relaxed_positions_A": [[-9.77, 2.75, 8.94], [-7.81, 1.4, 8.93], [-11.72, 0.0, 10.86], [-9.77, 4.15, 10.86], [-9.77, 2.77, 12.82], [-11.73, 1.38, 12.82], [-11.73, 0.0, 14.77], [-9.78, 4.15, 14.77], [-9.78, 2.77, 16.73], [-11.73, 1.38, 16.73], [-11.73, 5.53, 18.68], [-9.78, 4.15, 18.68], [-9.78, 2.77, 20.64], [-11.73, 1.38, 20.64], [-11.73, 0.0, 22.59], [-9.78, 4.15, 22.59], [-9.78, 2.77, 24.55], [-11.73, 1.38, 24.55], [-11.74, 5.52, 26.51], [-9.78, 4.14, 26.51], [-9.78, 2.64, 28.38], [-11.77, 1.31, 28.52], [-11.74, 5.54, 30.54], [-9.78, 3.73, 30.45], [-9.77, 3.64, 7.69], [-7.81, 0.52, 7.72], [-5.86, 2.75, 8.94], [-3.9, 1.4, 8.93], [-7.81, 0.0, 10.86], [-5.86, 4.15, 10.86], [-5.86, 2.77, 12.82], [-7.82, 1.38, 12.82], [-7.82, 0.0, 14.77], [-5.87, 4.15, 14.77], [-5.87, 2.77, 16.73], [-7.82, 1.38, 16.73], [-7.82, 5.53, 18.68], [-5.87, 4.15, 18.68], [-5.87, 2.77, 20.64], [-7.82, 1.38, 20.64], [-7.82, 0.0, 22.59], [-5.87, 4.15, 22.59], [-5.87, 2.77, 24.55], [-7.82, 1.38, 24.55], [-7.81, 5.52, 26.51], [-5.87, 4.14, 26.52], [-5.86, 2.78, 28.51], [-7.79, 1.31, 28.52], [-7.81, 5.54, 30.54], [-5.67, 4.01, 30.57], [-5.86, 3.64, 7.69], [-3.9, 0.52, 7.72], [-1.95, 2.75, 8.94], [-15.64, 1.4, 8.93], [-3.9, 0.0, 10.86], [-1.95, 4.15, 10.86], [-1.95, 2.77, 12.82], [-3.91, 1.38, 12.82], [-3.91, 0.0, 14.77], [-1.96, 4.15, 14.77], [-1.96, 2.77, 16.73], [-3.91, 1.38, 16.73], [-3.91, 5.53, 18.68], [-1.96, 4.15, 18.68], [-1.96, 2.77, 20.64], [-3.91, 1.38, 20.64], [-3.91, 0.0, 22.59], [-1.96, 4.15, 22.59], [-1.96, 2.77, 24.55], [-3.91, 1.38, 24.55], [-3.92, 5.53, 26.49], [-1.95, 4.19, 26.47], [-1.95, 2.88, 28.46], [-3.88, 1.46, 28.37], [-3.85, 0.29, 30.39], [-1.95, 4.14, 30.51], [-1.95, 3.64, 7.69], [-15.63, 0.52, 7.72], [-13.68, 2.75, 8.94], [-11.72, 1.4, 8.93], [-15.64, 0.0, 10.86], [-13.68, 4.15, 10.86], [-13.68, 2.77, 12.82], [-15.64, 1.38, 12.82], [0.0, 0.0, 14.77], [-13.69, 4.15, 14.77], [-13.69, 2.77, 16.73], [0.0, 1.38, 16.73], [0.0, 5.53, 18.68], [-13.69, 4.15, 18.68], [-13.69, 2.77, 20.64], [0.0, 1.38, 20.64], [0.0, 0.0, 22.59], [-13.69, 4.15, 22.59], [-13.69, 2.77, 24.55], [0.0, 1.38, 24.55], [-15.63, 5.54, 26.49], [-13.68, 4.14, 26.52], [-13.69, 2.78, 28.51], [-0.03, 1.47, 28.37], [-0.06, 0.3, 30.39], [-13.88, 4.02, 30.57], [-13.68, 3.64, 7.69], [-11.72, 0.52, 7.72], [-1.95, 1.97, 42.68], [-0.38, 2.92, 40.25], [-1.95, 1.96, 37.69], [-0.39, 2.88, 35.11], [-1.95, 1.93, 32.55], [-5.08, 1.97, 42.68], [-3.51, 2.92, 40.25], [-5.07, 1.96, 37.69], [-3.5, 2.88, 35.11], [-5.1, 1.93, 32.62], [-3.52, 4.74, 42.68], [-1.95, 0.16, 40.25], [-3.51, 4.73, 37.69], [-1.95, 0.14, 35.07], [-3.59, 4.61, 32.69], [-8.21, 1.97, 42.68], [-6.64, 2.92, 40.25], [-8.2, 1.96, 37.69], [-6.62, 2.87, 35.14], [-8.24, 2.02, 32.63], [-6.64, 4.74, 42.68], [-5.08, 0.16, 40.25], [-6.64, 4.73, 37.69], [-5.03, 0.18, 35.17], [-6.72, 4.78, 32.88], [-11.34, 1.97, 42.68], [-9.77, 2.92, 40.25], [-11.33, 1.96, 37.69], [-9.77, 3.0, 35.1], [-11.3, 2.02, 32.63], [-9.77, 4.74, 42.68], [-8.2, 0.16, 40.25], [-9.77, 4.73, 37.69], [-8.23, 0.23, 35.23], [-9.77, 4.91, 32.69], [-14.46, 1.97, 42.68], [-12.9, 2.92, 40.25], [-14.46, 1.96, 37.69], [-12.91, 2.86, 35.14], [-14.44, 1.93, 32.62], [-12.9, 4.74, 42.68], [-11.33, 0.16, 40.25], [-12.9, 4.73, 37.69], [-11.3, 0.23, 35.23], [-12.82, 4.78, 32.88], [-0.39, 4.74, 42.68], [-14.46, 0.16, 40.25], [-0.38, 4.73, 37.69], [-14.5, 0.18, 35.17], [-0.3, 4.6, 32.68]], "largest_force_eV_per_A": 0.03}, "notes_on_the_results": {"warnings": ["Alone, the slab of SiGe has states deep in its gap, as a face that isn't fully reconstructed does. Its bare levels, the dipole and the work may therefore be far from a real surface's, and so may the line-up where the crystals hardly bond."]}, "run_times": ["structure search with the learned potential PET-MAD and D3 (154 atoms): 301 s on 16 vCPUs (AMD EPYC).", "r²SCAN+rVV10 potentials and edges of a bulk crystal in our DFT code (2 atoms): 3 s on 16 vCPUs (AMD EPYC).", "HSE06 band edges of a bulk crystal in our DFT code (2 atoms): 4 s on 16 vCPUs (AMD EPYC).", "r²SCAN+rVV10 relaxation of a slab in our DFT code, 3 runs (50 to 154 atoms): 152 to 1,133 s each on 16 vCPUs (AMD EPYC, Intel Xeon).", "r²SCAN+rVV10 single point of a slab in our DFT code, 3 runs (50 to 154 atoms): 120 to 1,041 s each on 16 vCPUs (Intel Xeon)."]}